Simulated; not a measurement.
{"material": "P-3m1 ZrSe₂(0001) on Cmcm DyCl₃(021)", "family": "junctions of semiconductors and insulators", "design": {"substrate": "DyCl3", "film": "ZrSe2", "fit": 1}, "method": "One abrupt interface between two stoichiometric slabs in vacuum, at 0 K, with the film strained to the substrate. Indices are on the axes of each space group's standard setting. Each crystal was relaxed beforehand in r²SCAN+rVV10 in VASP. The learned potential PET-MAD ranked its faces and endings, and with D3 chose the arrangement, and but for magnetic metals and some other magnets set the film's thinning and inner displacements and each slab's far face, which DFT holds as they are. r²SCAN+rVV10 in our DFT code (PAW, 480 eV, dipole correction) relaxed up to 6 Å on each side of the interface, and the same atoms of each slab alone, for up to three pairs of endings. The values are those of the pair with the highest work of separation less the cost of its two cuts, which is the potential's less what the bare slabs gain in DFT. Band edges are those of the unstrained bulk crystals in HSE06, plus any spin–orbit shift from r²SCAN in VASP, lined up by the atoms' potentials in each slab's middle, and followed to the interface along any field there.", "check_against_measurements": {"summary": "The valence offsets were compared with published measurements on 103 pairs, whatever face was measured, and the conduction offsets on 40, many of them derived from measured gaps. They were 0.91 and 0.93 eV off (root mean square). Half of the valence offsets were within 0.38 eV, but 19 missed by over 1 eV, and the worst by 3.9 eV. Sorted afterwards, those with a face that is said to be made neutral by a partly filled plane, or with a warning of a field, did no better than predicting no change, and those with a gap of over 6 eV were about 1.2 eV off. The work and the dipole are unchecked. About a fifth of the library was added after this comparison: most of its magnets, ordered alloys and semimetals, every crystal of over 24 atoms, and those with Pr, Nd or a noble gas.", "properties": {"valence offset": {"bar": "missed, with a mean error in a change of 0.92 eV, against a bar of 0.35 and 1.76 for predicting no change", "least_change_taken_as_resolved": "0.95 eV"}, "conduction offset": {"bar": "missed, with a mean error in a change of 0.70 eV, against a bar of 0.35 and 1.42 for predicting no change", "least_change_taken_as_resolved": "0.95 eV"}}}, "known_limit": "Where our DFT code holds a lanthanide's 4f shell in the core, it uses pslibrary's PAW files with an added f projector. That projector was set by agreement with VASP, so a repeat in VASP isn't wholly independent.", "warnings": ["The 4f electrons of Dy are held in the core, as for a trivalent atom, by pslibrary's PAW files with an added f projector that was set by agreement with VASP.", "Nothing tests how far the two crystals would react in time, or whether this interface could be grown. Other faces, endings or oxygen contents can give very different values."], "substrate": {"formula": "DyCl3", "space_group": "Cmcm", "lattice_lengths_A": [3.777, 11.799, 8.463], "face": "(021)", "cells_in_the_ending": 1, "outer_planes_before_relaxing": "Cl, DyCl at 1.6 Å, Cl at 2.1 Å", "on_the_relaxed_bare_face": "each element's outermost atom lies at a depth of 0.0 Å for Cl and 1.6 Å for Dy", "hse06_gap_eV": 4.78, "r2scan_rvv10_gap_without_spin_orbit_coupling_eV": 3.98, "spin_orbit_coupling_included": true, "bare_ionisation_energy_eV": 8.56, "bare_electron_affinity_eV": 3.77}, "film": {"formula": "ZrSe2", "space_group": "P-3m1", "lattice_lengths_A": [3.796, 3.796, 6.192], "face": "(0001)", "cells_in_the_ending": 1, "outer_planes_before_relaxing": "Se, Zr at 1.6 Å", "on_the_relaxed_bare_face": "each element's outermost atom lies at a depth of 0.0 Å for Se and 1.5 Å for Zr", "note": "The lattice lengths are the unstrained crystal's, and the bare levels the strained film's.", "hse06_gap_eV": 0.85, "r2scan_rvv10_gap_without_spin_orbit_coupling_eV": 0.6, "spin_orbit_coupling_included": true, "bare_ionisation_energy_eV": 6.03, "bare_electron_affinity_eV": 5.19}, "fit": "3 cells of ZrSe₂(0001) on 1 of DyCl₃(021), with [11-20] along [100], in 39.0 Å² and 68 atoms; the film is strained by +4.6% and −0.5% in the plane and −1.0% along its normal", "values": {"valence_offset_eV": 2.56, "conduction_offset_eV": -1.38, "work_of_separation_J_per_m2": 0.14, "shortest_distance_across_A": 3.56, "interface_dipole_eV": 0.03, "alignment": "straddling (type I), with the lower conduction edge in ZrSe₂ and the higher valence edge in ZrSe₂"}, "standard_errors": {"valence_offset_eV": 0.05, "conduction_offset_eV": 0.05, "interface_dipole_eV": 0.01, "shortest_distance_across_A": 0.01}, "definitions": {"valence_offset_eV": "The film's valence edge less the substrate's.", "conduction_offset_eV": "The film's conduction edge less the substrate's.", "work_of_separation_J_per_m2": "The energy to part the interface into two relaxed slabs, with the film still strained.", "shortest_distance_across_A": "The shortest distance between an atom of the substrate and one of the film.", "interface_dipole_eV": "How far joining raises the film's levels against the substrate's, from where a common vacuum level puts them.", "standard_errors": "Rough allowances for tied endings, a field in a slab, charge in r²SCAN's bands or a semimetal's gap on the k-mesh. They aren't statistical, and leave out the method's own error."}, "search": ["the learned potential PET-MAD, with D3's dispersion, relaxed 32 placings of 2 pairs of endings, and has a work of separation of 0.14 J/m² for this one", "DyCl₃ ends, before relaxing and in one cell of its face, in Cl, DyCl at 1.6 Å, Cl at 2.1 Å", "ZrSe₂ ends, before relaxing and in one cell of its face, in Se, Zr at 1.6 Å", "the potential has no spin, and was given Y in place of Dy"], "other_endings": ["in the same DFT with DyCl₃ ending in Cl, DyCl at 1.9 Å, Cl at 2.7 Å, which ranks 0.01 J/m² behind: valence offset +2.46 eV, conduction offset −1.48 eV, dipole +0.06 eV and work of separation 0.14 J/m², with a bare ionisation energy of 8.44 eV for DyCl₃ and Se–Cl nearest across (its joined cell's furthest atom, of Cl, moved 0.70 Å)", "another pair of endings ties with the first, in this ranking or in the potential's alone, so its values could have come first"], "bonding": "shortest distance across 3.56 Å (Se–Cl, the film's atom first); contacts within 1.17 times their covalent radii and 0.7 Å of both atoms' shortest: none", "structure": {"cell_A": [[3.777, 0.0, 0.0], [1.888, 10.316, 0.0], [0.0, 0.0, 57.6]], "symbols": "Cl Dy Cl Cl Cl Cl Dy Cl Cl Dy Cl Cl Cl Cl Dy Cl Cl Dy Cl Cl Cl Cl Dy Cl Cl Dy Cl Cl Cl Cl Dy Cl Se Zr Se Se Zr Se Se Zr Se Se Zr Se Se Zr Se Se Zr Se Se Zr Se Se Zr Se Se Zr Se Se Zr Se Se Zr Se Se Zr Se", "substrate_atoms": 32, "positions_from_the_learned_potential_A": [[1.89, 9.67, 6.69], [1.89, 0.3, 8.34], [3.78, 2.23, 8.22], [3.78, 7.74, 8.85], [1.89, 10.03, 10.26], [3.78, 5.18, 10.6], [1.89, 7.19, 10.81], [1.89, 2.53, 11.54], [3.78, 8.21, 12.35], [3.78, 3.57, 13.08], [1.89, 5.58, 13.25], [3.78, 0.73, 13.68], [1.89, 3.04, 15.02], [1.89, 8.5, 15.46], [1.89, 0.19, 15.63], [3.78, 5.88, 16.39], [3.78, 1.25, 17.15], [1.89, 6.95, 17.92], [3.78, 8.96, 18.09], [1.89, 4.1, 18.52], [3.78, 6.41, 19.86], [1.89, 1.56, 20.3], [3.78, 3.57, 20.47], [1.89, 9.24, 21.19], [1.89, 4.6, 22.0], [3.78, 10.27, 22.73], [3.78, 1.97, 22.94], [3.77, 7.4, 23.27], [1.89, 9.72, 24.68], [3.78, 4.89, 25.37], [1.88, 6.82, 25.2], [3.77, 7.84, 26.76], [1.85, 4.15, 50.91], [3.73, 5.32, 49.38], [3.73, 3.05, 47.86], [1.85, 4.2, 44.84], [3.74, 5.37, 43.31], [3.74, 3.09, 41.77], [1.85, 4.2, 38.71], [3.74, 5.37, 37.18], [3.74, 3.09, 35.64], [1.86, 4.25, 32.63], [3.74, 5.4, 31.11], [3.75, 3.15, 29.57], [3.73, 0.71, 50.91], [1.84, 1.88, 49.38], [3.73, 9.93, 47.86], [3.74, 0.76, 44.84], [1.85, 1.93, 43.31], [3.74, 9.97, 41.77], [3.74, 0.76, 38.71], [1.85, 1.93, 37.18], [3.74, 9.97, 35.64], [3.75, 0.82, 32.62], [1.85, 1.97, 31.09], [3.74, 10.02, 29.58], [3.73, 7.59, 50.91], [1.84, 8.75, 49.38], [1.84, 6.49, 47.86], [3.74, 7.64, 44.84], [1.85, 8.81, 43.31], [1.85, 6.53, 41.77], [3.74, 7.64, 38.71], [1.85, 8.81, 37.18], [1.85, 6.53, 35.64], [3.75, 7.69, 32.62], [1.86, 8.86, 31.11], [1.86, 6.58, 29.59]], "relaxed_positions_A": [[1.89, 9.67, 6.69], [1.89, 0.3, 8.34], [3.78, 2.23, 8.22], [3.78, 7.74, 8.85], [1.89, 10.03, 10.26], [3.78, 5.18, 10.6], [1.89, 7.19, 10.81], [1.89, 2.53, 11.54], [3.78, 8.21, 12.35], [3.78, 3.57, 13.08], [1.89, 5.58, 13.25], [3.78, 0.73, 13.68], [1.89, 3.04, 15.02], [1.89, 8.5, 15.46], [1.89, 0.19, 15.63], [3.78, 5.88, 16.39], [3.78, 1.25, 17.15], [1.89, 6.95, 17.92], [3.78, 8.96, 18.09], [1.89, 4.1, 18.52], [3.78, 6.41, 19.86], [1.89, 1.56, 20.3], [3.78, 3.57, 20.47], [1.89, 9.25, 21.17], [1.89, 4.62, 22.01], [3.78, 10.28, 22.72], [3.78, 1.98, 22.93], [3.78, 7.43, 23.25], [1.89, 9.72, 24.66], [3.78, 4.92, 25.35], [1.89, 6.85, 25.16], [3.77, 7.86, 26.74], [1.85, 4.13, 50.94], [3.73, 5.3, 49.42], [3.74, 3.03, 47.9], [1.85, 4.18, 44.87], [3.74, 5.35, 43.34], [3.74, 3.07, 41.81], [1.85, 4.18, 38.74], [3.74, 5.35, 37.21], [3.74, 3.07, 35.67], [1.86, 4.24, 32.64], [3.75, 5.41, 31.11], [3.75, 3.15, 29.56], [3.74, 0.69, 50.94], [1.85, 1.86, 49.42], [3.74, 9.91, 47.9], [3.74, 0.74, 44.87], [1.86, 1.91, 43.34], [3.74, 9.95, 41.81], [3.74, 0.74, 38.74], [1.86, 1.91, 37.21], [3.74, 9.95, 35.67], [3.75, 0.82, 32.62], [1.86, 1.98, 31.09], [3.75, 10.03, 29.57], [3.74, 7.57, 50.94], [1.85, 8.73, 49.42], [1.85, 6.47, 47.9], [3.74, 7.62, 44.87], [1.86, 8.79, 43.34], [1.85, 6.51, 41.81], [3.74, 7.62, 38.74], [1.86, 8.79, 37.21], [1.85, 6.51, 35.67], [3.75, 7.69, 32.62], [1.86, 8.86, 31.09], [1.86, 6.57, 29.58]], "largest_force_eV_per_A": 0.02}, "run_times": ["structure search with the learned potential PET-MAD and D3 (68 atoms): 84 s on 16 vCPUs (AMD EPYC).", "r²SCAN+rVV10 potentials and edges of a bulk crystal in our DFT code, 2 runs (3 to 8 atoms): 6 to 7 s each on 16 vCPUs (AMD EPYC).", "HSE06 band edges of a bulk crystal in our DFT code (8 atoms): 21 s on 16 vCPUs (AMD EPYC).", "HSE06 band edges of a bulk crystal in our DFT code (3 atoms): 7 s on 16 vCPUs (AMD EPYC).", "r²SCAN+rVV10 relaxation of a slab in our DFT code, 5 runs (32 to 68 atoms): 18 to 75 s each on 16 vCPUs (AMD EPYC).", "r²SCAN+rVV10 single point of a slab in our DFT code, 5 runs (32 to 68 atoms): 12 to 56 s each on 16 vCPUs (AMD EPYC)."]}